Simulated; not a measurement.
{"subject": "Diffusion of P along the coincidence interface of Mo(110) with Ti-terminated TiN(111)", "series": ["Solutes and the host's own atoms diffusing along the coincidence interface of Mo(110) with Ti-terminated TiN(111), in which the moving element changes", "Diffusion of P along interfaces of Mo (bcc), in which the liner or cap changes"], "method": "Plane-wave PAW r²SCAN, at a cutoff of 510 eV, with no spin–orbit coupling, zero-point energy, tunnelling or entropy. The periodic cell has 175 sites and one defect, 7.7 Å from its images. Its size is fixed, as are the atoms at its second interface, 13.5 Å away through the Mo and 9.6 Å on the other side. The perfect crystal's cell has 128 sites, and meshes that are about as dense. A learned potential proposed the defect's forms and the hops between them, some of several atoms at once, from 4.5 Å into the Mo, where heights are negative, to 1.0 Å beyond the interface. The guest wasn't tried on the sites of the TiN or inside that, where it may lie lower. An optimiser of ours then relaxed on r²SCAN's forces the forms that might be lowest, and the forms and saddles of the lowest routes, aiming at 0.03 eV/Å, on 4 k-points and with a Gaussian smearing of 0.25 eV. Those runs had no spin. Hops in which atoms pass from site to site in a ring round the cell were left out. Each relaxed hop was traced from end to end, in steps that move no atom by more than about 1 Å, so a short one may have no points but its ends and its top. No frequencies were calculated. Each energy is a single point on 24 k-points, with a search for lower electronic states, extrapolated from a smearing of 0.15 eV. There the program solves a few k-points and interpolates to the rest, and the search's trials take a coarser mesh. The other methods are such single points on r²SCAN's deciding structures, on 24 k-points, scaled to their own volume of Mo: PBEsol (480 eV, lengths × 0.9932) and RPBE (480 eV, lengths × 1.008). Lengths, charges and moments are r²SCAN's. A route is a chain of hops that carries P on without end, at least partly along the named direction, and its migration barrier is its highest point over that defect's lowest form. A guest and its vacancy or extra atom travel together, within about half the cell's width, so routes on which they part are left out. Each activation energy counts from the lowest state in its own cell, so where the interface binds the mover it can have a higher one than the crystal and still carry more. An activation energy adds the cost of forming that defect from the lowest state of P in the same cell, with the host's atoms taken from or given to the perfect crystal.", "known_errors": "In random cases without a gap, a second search, twice as hard and on another potential, changed the easiest direction's value by 0.03 eV on average (2% of the mean value), and by over 0.1 eV in 4 of 32, and the other direction's by 0.02 eV on average (1% of the mean value), and by over 0.1 eV in 3 of 32. In tests, mostly of metals' grain boundaries, a new search in a cell of about twice the area changed the easiest direction's value by 0.15 eV on average (8% of the mean value), and by over 0.1 eV in 7 of 12, and the other direction's by 0.13 eV on average (6% of the mean value), and by over 0.1 eV in 3 of 11. One ordered boundary or interface at 0 K isn't a real one, which is more disordered and has many routes.", "lab_check": "This sort missed its lab check, of activation energies along wires' interfaces. Differences between liners or caps were off by 0.39 eV, or 128% of their measured size. Real liners and caps are often amorphous, and ours are crystals.", "clean_interface": {"method": "r²SCAN", "surface_cells_of_wire_and_partner": [14, 13], "angle_between_their_shortest_lattice_vectors_deg": 0.8, "wire_strain_percent": 0, "partner_principal_strains_percent": [0.2, -2.7], "wire_thickness_A": 13.5, "partner_thickness_A": 9.7, "wire_atoms_in_a_full_layer": 14, "wire_atoms_added_at_the_interface": 0, "wires_outer_layers": [{"atoms": 14, "spacing_from_the_partners_first_layer_A": 2.35}], "pairs_across_the_interface": {"Mo-N": {"shortest_A": 3.59}, "Mo-Ti": {"shortest_A": 2.71, "within_3.77_A": {"pairs_per_nm2": 51.9, "mean_A": 3.07}}}, "work_of_separation_J_m2": 5.09, "work_of_parting_one_layer_within_the_wire_J_m2": 6.05, "found_by": "learned potentials' searches over translations and the number of the wire's atoms, with the lowest forms relaxed in r²SCAN. The orientation and termination were chosen, and the interface was kept sharp."}, "in_the_perfect_crystal": [{"defect": "P on a site", "searched": {"PET-MAD": {"starts": 5, "forms": 1}, "r²SCAN": {"forms": 1}}, "forms": [{"form": "A", "P": {"neighbours_A": {"Mo": [2.72, 2.72, 2.72, 2.72, 2.72, 2.72, 2.72, 2.72, 3.14, 3.14, 3.14, 3.14, 3.14, 3.14]}, "next_atom_beyond_those_A": 4.45, "Voronoi_volume_A3": 15.5, "from_the_nearest_Mo_site_A": 0.0, "Bader_charge_e": -1.04}, "over_the_lowest_form_eV": {"r²SCAN": 0.0}}], "lowest_form_over_the_lowest_state_of_P_here_eV": {"r²SCAN": 0.0, "PBEsol": 0.0, "RPBE": 0.0}}, {"defect": "P in place of Mo, with one Mo vacancy", "searched": {"PET-MAD": {"starts": 25, "forms": 6, "paths": 16}, "r²SCAN": {"forms": 2, "paths": 2}}, "forms": [{"form": "A", "P": {"neighbours_A": {"Mo": [2.65, 2.65, 2.66, 2.78, 2.78, 2.79, 2.88, 2.99, 2.99, 3.0, 3.25, 3.25, 3.25]}, "next_atom_beyond_those_A": 4.29, "Voronoi_volume_A3": 17.2, "from_the_nearest_Mo_site_A": 0.19, "Bader_charge_e": -0.99}, "emptiest_Mo_site_before_it_was_emptied": {"neighbours_A": {"Mo": [2.73, 2.73, 2.73, 2.73, 2.73, 2.73, 2.73, 2.73, 3.15, 3.15, 3.15, 3.15, 3.15, 3.15]}, "next_atom_beyond_those_A": 4.46, "Voronoi_volume_A3": 15.6}, "nearest_atom_to_that_site_now_A": 2.54, "P_to_that_A": 2.54, "over_the_lowest_form_eV": {"r²SCAN": 0.0}}, {"form": "B", "P": {"neighbours_A": {"Mo": [2.66, 2.66, 2.66, 2.66, 2.76, 2.76, 2.77, 2.77, 3.12, 3.13, 3.13, 3.13, 3.23]}, "next_atom_beyond_those_A": 4.37, "Voronoi_volume_A3": 15.7, "from_the_nearest_Mo_site_A": 0.08, "Bader_charge_e": -1.08}, "emptiest_Mo_site_before_it_was_emptied": {"neighbours_A": {"Mo": [2.73, 2.73, 2.73, 2.73, 2.73, 2.73, 2.73, 2.73, 3.15, 3.15, 3.15, 3.15, 3.15, 3.15]}, "next_atom_beyond_those_A": 4.46, "Voronoi_volume_A3": 15.6}, "nearest_atom_to_that_site_now_A": 2.7, "P_to_that_A": 3.07, "over_the_lowest_form_eV": {"r²SCAN": 0.15}}], "lowest_form_over_the_lowest_state_of_P_here_eV": {"r²SCAN": 2.67, "PBEsol": 2.69, "RPBE": 2.44}, "main_hops": [{"hop": 1, "between_forms": ["A", "A"], "atoms_that_move_A": [["P", 2.36]], "P_at_the_top": {"neighbours_A": {"Mo": [2.58, 2.58, 2.58, 2.58, 2.58, 2.59]}, "next_atom_beyond_those_A": 3.43, "Voronoi_volume_A3": 18.7, "Bader_charge_e": -0.85}, "top_over_its_two_ends_eV": {"r²SCAN": [0.28, 0.28]}, "top_over_the_lowest_form_eV": {"r²SCAN": 0.28}}, {"hop": 2, "between_forms": ["A", "B"], "atoms_that_move_A": [["Mo", 2.67]], "Mo_at_the_top": {"neighbours_A": {"Mo": [2.62, 2.62, 2.72, 2.73, 2.74], "P": [2.62]}, "next_atom_beyond_those_A": 3.14, "Voronoi_volume_A3": 19.2, "Bader_charge_e": 0.23}, "top_over_its_two_ends_eV": {"r²SCAN": [1.37, 1.22]}, "top_over_the_lowest_form_eV": {"r²SCAN": 1.37}}], "lowest_route_in_any_direction": {"hops_in_a_repeat": 5, "repeat_A": 2.74, "highest_hop": 2, "migration_barrier_eV": {"r²SCAN": 1.37, "PBEsol": 1.21, "RPBE": 1.18}}}, {"defect": "P as an interstitial, or on a site beside an interstitial Mo atom", "searched": {"PET-MAD": {"starts": 39, "forms": 2, "paths": 25}, "r²SCAN": {"forms": 1, "paths": 1}}, "forms": [{"form": "A", "P": {"neighbours_A": {"Mo": [2.16, 2.16, 2.31, 2.31, 2.31, 2.31]}, "next_atom_beyond_those_A": 3.55, "Voronoi_volume_A3": 11.5, "from_the_nearest_Mo_site_A": 1.58, "Bader_charge_e": -1.06}, "over_the_lowest_form_eV": {"r²SCAN": 0.0}}], "lowest_form_over_the_lowest_state_of_P_here_eV": {"r²SCAN": 3.84, "PBEsol": 4.05, "RPBE": 3.55}, "main_hops": [{"hop": 1, "between_forms": ["A", "A"], "atoms_that_move_A": [["P", 1.57]], "P_at_the_top": {"neighbours_A": {"Mo": [2.19, 2.2, 2.2, 2.21, 2.74, 2.77, 2.77, 2.82]}, "next_atom_beyond_those_A": 3.64, "Voronoi_volume_A3": 12.1, "Bader_charge_e": -0.94}, "top_over_its_two_ends_eV": {"r²SCAN": [0.38, 0.38]}, "top_over_the_lowest_form_eV": {"r²SCAN": 0.38}}], "lowest_route_in_any_direction": {"hops_in_a_repeat": 2, "repeat_A": 3.15, "highest_hop": 1, "migration_barrier_eV": {"r²SCAN": 0.38, "PBEsol": 0.3, "RPBE": 0.31}}}], "at_the_interface": [{"defect": "P on a site", "searched": {"PET-MAD": {"starts": 44, "forms": 28}, "r²SCAN": {"forms": 7}}, "forms": [{"form": "A", "P": {"height_A": -1.21, "neighbours_A": {"Mo": [2.6, 2.62, 2.62, 2.66, 2.8, 2.82, 3.07, 3.07, 3.13], "Ti": [2.68, 3.0, 3.07]}, "next_atom_beyond_those_A": 3.39, "Voronoi_volume_A3": 15.7, "from_the_nearest_Mo_site_A": 0.12, "Bader_charge_e": -1.22}, "over_the_lowest_form_eV": {"r²SCAN": 0.0}}, {"form": "B", "P": {"height_A": -1.2, "neighbours_A": {"Mo": [2.61, 2.61, 2.64, 2.67, 2.81, 2.82, 3.04, 3.06, 3.15], "Ti": [2.68, 2.99, 3.06]}, "next_atom_beyond_those_A": 3.38, "Voronoi_volume_A3": 15.6, "from_the_nearest_Mo_site_A": 0.11, "Bader_charge_e": -1.23}, "over_the_lowest_form_eV": {"r²SCAN": 0.02}}, {"form": "C", "P": {"height_A": -1.03, "neighbours_A": {"Mo": [2.59, 2.66, 2.66, 2.78, 2.9, 2.91, 2.98, 3.21, 3.26, 3.37], "Ti": [2.65, 2.8, 2.82]}, "next_atom_beyond_those_A": 3.73, "Voronoi_volume_A3": 15.7, "from_the_nearest_Mo_site_A": 0.26, "Bader_charge_e": -1.3}, "over_the_lowest_form_eV": {"r²SCAN": 0.06}}], "lowest_form_over_the_lowest_state_of_P_here_eV": {"r²SCAN": 0.0, "PBEsol": 0.0, "RPBE": 0.0}}, {"defect": "P in place of Mo, with one Mo vacancy", "searched": {"PET-MAD": {"starts": 312, "forms": 292, "paths": 498}, "r²SCAN": {"forms": 30, "paths": 21, "further_tops_looked_at": 23}}, "forms": [{"form": "A", "P": {"height_A": -1.0, "neighbours_A": {"Mo": [2.53, 2.61, 2.63, 2.8, 2.81, 3.1, 3.24, 3.28], "Ti": [2.64, 2.69, 2.81]}, "next_atom_beyond_those_A": 3.64, "Voronoi_volume_A3": 16.5, "from_the_nearest_Mo_site_A": 0.41, "Bader_charge_e": -1.35}, "emptiest_Mo_site_before_it_was_emptied": {"height_A": -1.19, "neighbours_A": {"Mo": [2.68, 2.7, 2.72, 2.73, 2.74, 2.76, 3.12, 3.15, 3.2, 3.22], "Ti": [2.74, 2.94, 3.27]}, "next_atom_beyond_those_A": 3.61, "Voronoi_volume_A3": 16.4}, "nearest_atom_to_that_site_now_A": 2.55, "P_to_that_A": 3.05, "over_the_lowest_form_eV": {"r²SCAN": 0.0}}, {"form": "B", "P": {"height_A": -0.91, "neighbours_A": {"Mo": [2.55, 2.63, 2.8, 2.9, 2.93], "Ti": [2.6, 2.65, 2.78]}, "next_atom_beyond_those_A": 3.52, "Voronoi_volume_A3": 18.8, "from_the_nearest_Mo_site_A": 1.15, "Bader_charge_e": -1.27}, "emptiest_Mo_site_before_it_was_emptied": {"height_A": -1.2, "neighbours_A": {"Mo": [2.66, 2.69, 2.71, 2.71, 2.73, 2.75, 3.13, 3.14, 3.15, 3.22], "Ti": [2.72, 3.0, 3.15]}, "next_atom_beyond_those_A": 3.6, "Voronoi_volume_A3": 16.1}, "nearest_atom_to_that_site_now_A": 1.68, "P_to_that_A": 1.68, "over_the_lowest_form_eV": {"r²SCAN": 0.05}}, {"form": "C", "P": {"height_A": -1.02, "neighbours_A": {"Mo": [2.52, 2.62, 2.67, 2.75, 2.84, 3.04, 3.18], "Ti": [2.63, 2.75, 2.78]}, "next_atom_beyond_those_A": 3.3, "Voronoi_volume_A3": 16.5, "from_the_nearest_Mo_site_A": 0.35, "Bader_charge_e": -1.35}, "emptiest_Mo_site_before_it_was_emptied": {"height_A": -1.17, "neighbours_A": {"Mo": [2.7, 2.72, 2.73, 2.73, 2.76, 2.77, 3.13, 3.16, 3.19, 3.22], "Ti": [2.78, 2.85]}, "next_atom_beyond_those_A": 3.43, "Voronoi_volume_A3": 16.5}, "nearest_atom_to_that_site_now_A": 2.49, "P_to_that_A": 3.04, "over_the_lowest_form_eV": {"r²SCAN": 0.1}}, {"form": "D", "P": {"height_A": -1.2, "neighbours_A": {"Mo": [2.6, 2.63, 2.63, 2.67, 2.68, 2.77, 3.05, 3.08, 3.09], "Ti": [2.68, 2.98, 3.13]}, "next_atom_beyond_those_A": 3.57, "Voronoi_volume_A3": 15.5, "from_the_nearest_Mo_site_A": 0.08, "Bader_charge_e": -1.29}, "emptiest_Mo_site_before_it_was_emptied": {"height_A": -1.19, "neighbours_A": {"Mo": [2.68, 2.7, 2.72, 2.73, 2.74, 2.76, 3.12, 3.15, 3.2, 3.22], "Ti": [2.74, 2.94, 3.27]}, "next_atom_beyond_those_A": 3.61, "Voronoi_volume_A3": 16.4}, "nearest_atom_to_that_site_now_A": 2.48, "P_to_that_A": 3.3, "over_the_lowest_form_eV": {"r²SCAN": 0.24}}, {"form": "E", "P": {"height_A": -1.23, "neighbours_A": {"Mo": [2.56, 2.6, 2.6, 2.63, 2.73, 2.78, 3.05, 3.09], "Ti": [2.7, 2.94, 3.2]}, "next_atom_beyond_those_A": 3.34, "Voronoi_volume_A3": 15.7, "from_the_nearest_Mo_site_A": 0.11, "Bader_charge_e": -1.29}, "emptiest_Mo_site_before_it_was_emptied": {"height_A": -1.2, "neighbours_A": {"Mo": [2.66, 2.69, 2.71, 2.71, 2.73, 2.75, 3.13, 3.14, 3.15, 3.22], "Ti": [2.72, 3.0, 3.15]}, "next_atom_beyond_those_A": 3.6, "Voronoi_volume_A3": 16.1}, "nearest_atom_to_that_site_now_A": 2.58, "P_to_that_A": 3.12, "over_the_lowest_form_eV": {"r²SCAN": 0.29}}, {"form": "F", "P": {"height_A": -1.1, "neighbours_A": {"Mo": [2.62, 2.69, 2.7, 2.87, 2.91, 2.92, 3.04, 3.24], "Ti": [2.65, 2.74]}, "next_atom_beyond_those_A": 3.32, "Voronoi_volume_A3": 17.7, "from_the_nearest_Mo_site_A": 0.12, "Bader_charge_e": -1.22}, "emptiest_Mo_site_before_it_was_emptied": {"height_A": -1.18, "neighbours_A": {"Mo": [2.67, 2.71, 2.72, 2.72, 2.74, 2.76, 3.12, 3.13, 3.16, 3.19], "Ti": [2.71, 2.9, 3.24]}, "next_atom_beyond_those_A": 3.59, "Voronoi_volume_A3": 16.1}, "nearest_atom_to_that_site_now_A": 2.5, "P_to_that_A": 2.66, "over_the_lowest_form_eV": {"r²SCAN": 0.35}}, {"form": "G", "P": {"height_A": -1.25, "neighbours_A": {"Mo": [2.59, 2.61, 2.64, 2.65, 2.72, 2.72, 3.0, 3.0], "Ti": [2.73, 2.93]}, "next_atom_beyond_those_A": 3.26, "Voronoi_volume_A3": 15.6, "from_the_nearest_Mo_site_A": 0.19, "Bader_charge_e": -1.28}, "emptiest_Mo_site_before_it_was_emptied": {"height_A": -3.4, "neighbours_A": {"Mo": [2.68, 2.71, 2.73, 2.73, 2.73, 2.73, 2.73, 2.76, 3.12, 3.13, 3.14, 3.14, 3.15, 3.16]}, "next_atom_beyond_those_A": 4.39, "Voronoi_volume_A3": 15.6}, "nearest_atom_to_that_site_now_A": 2.58, "P_to_that_A": 3.2, "over_the_lowest_form_eV": {"r²SCAN": 0.68}}], "lowest_form_over_the_lowest_state_of_P_here_eV": {"r²SCAN": 2.34, "PBEsol": 2.41, "RPBE": 2.13}, "main_hops": [{"hop": 1, "between_forms": ["E", "D"], "atoms_that_move_A": [["P", 3.2]], "P_at_the_top": {"height_A": -0.76, "neighbours_A": {"Mo": [2.3, 2.46, 2.57], "Ti": [2.35, 2.79, 2.85]}, "next_atom_beyond_those_A": 3.39, "Voronoi_volume_A3": 18.3, "Bader_charge_e": -1.24}, "top_over_its_two_ends_eV": {"r²SCAN": [0.97, 1.02]}, "top_over_the_lowest_form_eV": {"r²SCAN": 1.26}}, {"hop": 2, "between_forms": ["one that isn't listed", "G"], "atoms_that_move_A": [["Mo", 2.65]], "Mo_at_the_top": {"height_A": -2.53, "neighbours_A": {"Mo": [2.63, 2.66, 2.67, 2.7, 2.83, 3.07, 3.19, 3.24], "P": [2.7]}, "next_atom_beyond_those_A": 3.39, "Voronoi_volume_A3": 19.3, "Bader_charge_e": 0.22}, "top_over_the_lowest_form_eV": {"r²SCAN": 1.38}}, {"hop": 3, "between_forms": ["F", "G"], "atoms_that_move_A": [["Mo", 2.58]], "Mo_at_the_top": {"height_A": -1.97, "neighbours_A": {"Mo": [2.57, 2.68, 2.74, 2.76, 2.8, 3.01, 3.15], "P": [2.57]}, "next_atom_beyond_those_A": 3.23, "Voronoi_volume_A3": 19.0, "Bader_charge_e": 0.08}, "top_over_its_two_ends_eV": {"r²SCAN": [1.1, 0.77]}, "top_over_the_lowest_form_eV": {"r²SCAN": 1.45}}], "lowest_route_along_[-111]": {"hops_in_a_repeat": 21, "repeat_A": {"[-111]": 7.28, "[1-12]": 2.57}, "highest_hop": 3, "migration_barrier_eV": {"r²SCAN": 1.45, "PBEsol": 1.26, "RPBE": 1.26}}, "lowest_route_along_[1-12]": {"hops_in_a_repeat": 21, "repeat_A": {"[-111]": 7.28, "[1-12]": 2.57}, "highest_hop": 3, "migration_barrier_eV": {"r²SCAN": 1.45, "PBEsol": 1.26, "RPBE": 1.26}}}, {"defect": "P as an interstitial, or on a site beside an interstitial Mo atom", "searched": {"PET-MAD": {"starts": 332, "forms": 105, "paths": 547}, "r²SCAN": {"forms": 12, "paths": 11, "further_tops_looked_at": 33}}, "forms": [{"form": "A", "P": {"height_A": -0.38, "neighbours_A": {"Mo": [2.24, 2.26, 2.39, 2.44], "Ti": [2.3, 2.32]}, "next_atom_beyond_those_A": 2.95, "Voronoi_volume_A3": 11.9, "from_the_nearest_Mo_site_A": 1.76, "Bader_charge_e": -1.5}, "over_the_lowest_form_eV": {"r²SCAN": 0.0}}, {"form": "B", "P": {"height_A": -0.38, "neighbours_A": {"Mo": [2.23, 2.27, 2.41, 2.43], "Ti": [2.3, 2.32]}, "next_atom_beyond_those_A": 2.91, "Voronoi_volume_A3": 11.9, "from_the_nearest_Mo_site_A": 1.63, "Bader_charge_e": -1.5}, "over_the_lowest_form_eV": {"r²SCAN": 0.04}}, {"form": "C", "P": {"height_A": -0.38, "neighbours_A": {"Mo": [2.25, 2.25, 2.38, 2.45], "Ti": [2.28, 2.34]}, "next_atom_beyond_those_A": 2.95, "Voronoi_volume_A3": 11.9, "from_the_nearest_Mo_site_A": 1.72, "Bader_charge_e": -1.49}, "over_the_lowest_form_eV": {"r²SCAN": 0.08}}, {"form": "D", "P": {"height_A": -0.41, "neighbours_A": {"Mo": [2.21, 2.28, 2.39, 2.45], "Ti": [2.26, 2.42]}, "next_atom_beyond_those_A": 2.87, "Voronoi_volume_A3": 12.0, "from_the_nearest_Mo_site_A": 1.37, "Bader_charge_e": -1.47}, "host_atoms_well_off_their_sites": 1, "over_the_lowest_form_eV": {"r²SCAN": 0.92}}, {"form": "E", "P": {"height_A": -0.42, "neighbours_A": {"Mo": [2.2, 2.29, 2.36, 2.49], "Ti": [2.22, 2.49]}, "next_atom_beyond_those_A": 2.91, "Voronoi_volume_A3": 12.1, "from_the_nearest_Mo_site_A": 1.3, "Bader_charge_e": -1.43}, "host_atoms_well_off_their_sites": 1, "over_the_lowest_form_eV": {"r²SCAN": 2.1}}], "lowest_form_over_the_lowest_state_of_P_here_eV": {"r²SCAN": 0.85, "PBEsol": 0.94, "RPBE": 0.75}, "main_hops": [{"hop": 1, "between_forms": ["E", "D"], "atoms_that_move_A": [["P", 3.01], ["Mo", 1.12]], "P_at_the_top": {"height_A": -0.28, "neighbours_A": {"Mo": [2.14, 2.23, 2.47], "Ti": [2.21, 2.33, 2.67]}, "next_atom_beyond_those_A": 2.84, "Voronoi_volume_A3": 12.3, "Bader_charge_e": -1.35}, "top_over_its_two_ends_eV": {"r²SCAN": [0.5, 1.67]}, "top_over_the_lowest_form_eV": {"r²SCAN": 2.6}}], "lowest_route_along_[-111]": {"hops_in_a_repeat": 7, "repeat_A": {"[-111]": 1.82, "[1-12]": 12.86}, "highest_hop": 1, "migration_barrier_eV": {"r²SCAN": 2.6, "PBEsol": 2.61, "RPBE": 2.49}}, "lowest_route_along_[1-12]": {"hops_in_a_repeat": 7, "repeat_A": {"[-111]": 1.82, "[1-12]": 12.86}, "highest_hop": 1, "migration_barrier_eV": {"r²SCAN": 2.6, "PBEsol": 2.61, "RPBE": 2.49}}}], "result": {"in the perfect crystal": {"carried_in_r²SCAN_by": "P in place of Mo, with one Mo vacancy", "activation_energy_eV": {"r²SCAN": 4.04, "PBEsol": 3.91, "RPBE": 3.62}}, "along [-111]": {"carried_in_r²SCAN_by": "P as an interstitial, or on a site beside an interstitial Mo atom", "activation_energy_eV": {"r²SCAN": 3.45, "PBEsol": 3.55, "RPBE": 3.23}}, "along [1-12]": {"carried_in_r²SCAN_by": "P as an interstitial, or on a site beside an interstitial Mo atom", "activation_energy_eV": {"r²SCAN": 3.45, "PBEsol": 3.55, "RPBE": 3.23}}, "segregation_energy_eV_negative_if_bound": {"r²SCAN": -0.9, "PBEsol": -0.77, "RPBE": -0.81}, "easiest_top_over_the_lowest_state_in_the_perfect_crystal_eV": {"r²SCAN": 2.55, "PBEsol": 2.77, "RPBE": 2.42}, "easiest_direction_less_the_perfect_crystal_eV": {"r²SCAN": -0.59, "PBEsol": -0.36, "RPBE": -0.39}, "agreement": "The methods agree on the sign. In r²SCAN, PBEsol and RPBE the activation energy is lower along the interface. They span 0.23 eV, or 39% of the largest.", "with_the_segregation_energy_counted": {"about": "That difference plus the segregation energy is the change in the activation energy of the flux of P, while it's dilute and in equilibrium with the perfect crystal. A strongly bound one soon fills its sites, and then gains less.", "easiest_direction_less_the_perfect_crystal_eV": {"r²SCAN": -1.49, "PBEsol": -1.13, "RPBE": -1.2}, "agreement": "The methods agree on the sign. In r²SCAN, PBEsol and RPBE that flux has a lower activation energy along the interface. They span 0.36 eV, or 24% of the largest."}, "log10_rates": {"about": "The common logarithm of (kT/h) exp(−E/kT), per second, with that activation energy as E. The prefactor is assumed, and entropies and correlation are left out, so it may be off by a few powers of ten.", "at_100_C": {"easiest direction": {"r²SCAN": -33.7, "PBEsol": -35.1, "RPBE": -30.7, "spread": 4.4}, "perfect crystal": {"r²SCAN": -41.7, "PBEsol": -39.9, "RPBE": -36.0, "spread": 5.7}}, "at_400_C": {"easiest direction": {"r²SCAN": -12.7, "PBEsol": -13.4, "RPBE": -11.0, "spread": 2.4}, "perfect crystal": {"r²SCAN": -17.1, "PBEsol": -16.1, "RPBE": -14.0, "spread": 3.1}}}}, "structures": {"of": "P as an interstitial, or on a site beside an interstitial Mo atom, at the interface, relaxed in r²SCAN", "cell_A": [[7.2762, 2.5725, 0.0], [-1.819, 12.8626, 0.0], [1.4082, 1.3979, 23.1221]], "interface_at_z_A": 11.56, "symbols": "N N N N N N N N N N N N N Ti Ti Ti Ti Ti Ti Ti Ti Ti Ti Ti Ti Ti Mo Mo Mo Mo Mo Mo Mo Mo Mo Mo Mo Mo Mo Mo Ti Ti Ti Ti Ti Ti Ti Ti Ti Ti Ti Ti Ti N N N N N N N N N N N N N Ti Ti Ti Ti Ti Ti Ti Ti Ti Ti Ti Ti Ti N N N N N N N N N N N N N Ti Ti Ti Ti Ti Ti Ti Ti Ti Ti Ti Ti Ti Mo Mo Mo Mo Mo Mo Mo Mo Mo Mo Mo Mo Mo Mo Mo Mo Mo Mo Mo Mo Mo Mo Mo Mo Mo Mo Mo Mo Mo Mo Mo Mo Mo Mo Mo Mo Mo Mo Mo Mo Mo Mo Mo Mo Mo Mo Mo Mo Mo Mo Mo Mo Mo Mo Mo Mo Mo Mo Mo Mo Mo Mo Mo Mo Mo Mo Mo Mo Mo Mo P", "lowest_form_A": [[0.02, 13.75, 18.85], [1.5, 11.16, 18.86], [6.19, 3.46, 18.85], [5.85, 13.73, 18.86], [7.36, 11.15, 18.87], [1.68, 6.02, 18.86], [2.94, 13.74, 18.85], [4.42, 11.15, 18.86], [5.99, 8.58, 18.86], [7.6, 6.03, 18.85], [3.03, 8.58, 18.87], [4.64, 6.02, 18.85], [3.26, 3.46, 18.85], [1.85, 2.61, 20.04], [1.47, 12.88, 20.05], [6.18, 5.19, 20.03], [5.85, 15.46, 20.05], [-0.0, 10.3, 20.05], [1.55, 7.74, 20.03], [4.77, 2.6, 20.05], [4.37, 12.88, 20.05], [5.86, 10.31, 20.04], [7.5, 7.76, 20.02], [2.92, 10.3, 20.05], [4.52, 7.74, 20.02], [3.21, 5.19, 20.02], [-0.44, 14.19, 22.39], [3.23, 3.9, 22.43], [2.43, 6.52, 22.39], [1.53, 9.12, 22.4], [0.56, 11.66, 22.37], [5.93, 3.9, 22.41], [5.13, 6.5, 22.4], [4.26, 9.12, 22.4], [3.32, 11.68, 22.38], [2.31, 14.2, 22.38], [7.82, 6.48, 22.42], [6.98, 9.1, 22.39], [6.07, 11.69, 22.39], [5.07, 14.22, 22.37], [4.37, 12.82, 12.72], [6.07, 10.34, 12.92], [1.43, 12.87, 12.74], [2.98, 10.28, 12.88], [4.67, 7.79, 12.74], [6.18, 5.18, 12.73], [0.06, 10.31, 12.78], [1.71, 7.73, 12.77], [3.27, 5.18, 12.72], [4.71, 2.59, 12.73], [0.34, 5.18, 12.74], [1.81, 2.6, 12.73], [5.79, 15.46, 12.73], [2.95, 12.02, 13.95], [4.55, 9.46, 14.0], [0.01, 12.02, 13.94], [1.55, 9.44, 13.98], [3.19, 6.9, 13.91], [4.7, 4.32, 13.92], [5.9, 12.05, 13.97], [0.25, 6.87, 13.96], [1.78, 4.32, 13.92], [3.26, 1.73, 13.93], [6.12, 6.9, 13.92], [7.62, 4.31, 13.92], [4.36, 14.58, 13.91], [2.91, 13.73, 15.12], [4.46, 11.18, 15.18], [-0.02, 13.74, 15.12], [1.51, 11.17, 15.15], [3.09, 8.6, 15.17], [4.64, 6.04, 15.13], [5.84, 13.74, 15.13], [0.15, 8.6, 15.18], [1.71, 6.03, 15.14], [3.23, 3.46, 15.13], [6.04, 8.59, 15.17], [7.57, 6.03, 15.13], [6.15, 3.46, 15.12], [1.48, 12.89, 16.4], [3.0, 10.31, 16.42], [5.83, 15.46, 16.39], [0.06, 10.32, 16.42], [1.64, 7.73, 16.41], [3.21, 5.16, 16.39], [4.41, 12.89, 16.41], [5.96, 10.31, 16.42], [7.54, 7.73, 16.39], [1.79, 2.6, 16.39], [4.58, 7.73, 16.4], [6.14, 5.16, 16.38], [4.72, 2.59, 16.39], [1.47, 14.6, 17.65], [2.97, 12.02, 17.66], [7.63, 4.31, 17.66], [0.05, 12.02, 17.66], [1.56, 9.44, 17.66], [3.13, 6.87, 17.65], [4.4, 14.6, 17.65], [5.9, 12.02, 17.66], [7.45, 9.44, 17.66], [1.75, 4.31, 17.65], [4.5, 9.44, 17.66], [6.08, 6.87, 17.65], [4.7, 4.31, 17.65], [4.59, 14.11, 1.46], [0.95, 1.25, 1.48], [0.05, 3.83, 1.51], [6.44, 8.97, 1.48], [5.52, 11.55, 1.46], [1.86, 14.11, 1.47], [2.77, 3.82, 1.5], [1.89, 6.4, 1.5], [0.98, 8.98, 1.46], [0.05, 11.54, 1.46], [5.5, 3.82, 1.5], [4.62, 6.4, 1.51], [3.72, 8.98, 1.47], [2.78, 11.55, 1.46], [3.7, 12.83, 3.68], [5.51, 15.41, 3.69], [6.43, 5.11, 3.71], [5.51, 7.69, 3.7], [4.61, 10.26, 3.69], [0.97, 12.83, 3.69], [1.88, 2.54, 3.7], [0.96, 5.12, 3.71], [0.06, 7.69, 3.69], [-0.85, 10.26, 3.67], [4.6, 2.54, 3.7], [3.7, 5.11, 3.71], [2.79, 7.69, 3.69], [1.88, 10.26, 3.68], [2.8, 11.56, 5.92], [4.61, 14.14, 5.9], [5.51, 3.84, 5.93], [4.61, 6.4, 5.92], [3.7, 8.98, 5.92], [0.08, 11.56, 5.89], [0.97, 1.27, 5.93], [0.05, 3.83, 5.94], [6.41, 8.98, 5.93], [5.51, 11.55, 5.91], [1.89, 14.13, 5.92], [2.78, 3.83, 5.93], [1.86, 6.4, 5.91], [0.97, 8.98, 5.89], [1.9, 10.27, 8.12], [3.73, 12.87, 8.12], [4.61, 2.56, 8.15], [3.68, 5.09, 8.15], [2.73, 7.63, 8.06], [-0.8, 10.35, 8.04], [5.54, 15.45, 8.14], [6.42, 5.11, 8.16], [5.47, 7.67, 8.16], [4.6, 10.27, 8.16], [0.99, 12.88, 8.13], [1.88, 2.55, 8.16], [0.93, 5.09, 8.16], [0.03, 7.69, 8.13], [0.94, 8.99, 10.34], [2.77, 11.64, 10.29], [1.96, 14.18, 10.38], [2.76, 3.81, 10.39], [1.79, 6.28, 10.36], [5.77, 11.94, 10.23], [4.68, 14.26, 10.35], [5.53, 3.84, 10.4], [4.56, 6.29, 10.37], [3.39, 8.59, 10.3], [0.14, 11.68, 10.34], [1.03, 1.3, 10.39], [7.28, 6.36, 10.39], [6.38, 8.92, 10.36], [4.56, 10.32, 11.18]], "top_of_the_easiest_route_A": [[0.02, 13.75, 18.85], [1.5, 11.16, 18.86], [6.19, 3.46, 18.85], [5.85, 13.73, 18.86], [7.36, 11.15, 18.87], [1.68, 6.02, 18.86], [2.94, 13.74, 18.85], [4.42, 11.15, 18.86], [5.99, 8.58, 18.86], [7.6, 6.03, 18.85], [3.03, 8.58, 18.87], [4.64, 6.02, 18.85], [3.26, 3.46, 18.85], [1.85, 2.61, 20.04], [1.47, 12.88, 20.05], [6.18, 5.19, 20.03], [5.85, 15.46, 20.05], [-0.0, 10.3, 20.05], [1.55, 7.74, 20.03], [4.77, 2.6, 20.05], [4.37, 12.88, 20.05], [5.86, 10.31, 20.04], [7.5, 7.76, 20.02], [2.92, 10.3, 20.05], [4.52, 7.74, 20.02], [3.21, 5.19, 20.02], [-0.44, 14.19, 22.39], [3.23, 3.9, 22.43], [2.43, 6.52, 22.39], [1.53, 9.12, 22.4], [0.56, 11.66, 22.37], [5.93, 3.9, 22.41], [5.13, 6.5, 22.4], [4.26, 9.12, 22.4], [3.32, 11.68, 22.38], [2.31, 14.2, 22.38], [7.82, 6.48, 22.42], [6.98, 9.1, 22.39], [6.07, 11.69, 22.39], [5.07, 14.22, 22.37], [4.39, 12.88, 12.75], [6.04, 10.32, 12.8], [1.46, 12.85, 12.75], [3.04, 10.3, 12.74], [4.68, 7.76, 12.73], [6.12, 5.19, 12.88], [0.07, 10.28, 12.78], [1.74, 7.72, 12.73], [3.27, 5.16, 12.74], [4.74, 2.6, 12.74], [0.37, 5.12, 12.72], [1.92, 2.54, 12.97], [5.81, 15.45, 12.76], [2.98, 12.01, 13.93], [4.56, 9.46, 13.92], [0.03, 12.01, 13.94], [1.6, 9.45, 13.92], [3.19, 6.9, 13.92], [4.69, 4.3, 13.98], [5.91, 12.03, 13.94], [0.25, 6.88, 13.9], [1.79, 4.31, 13.97], [3.35, 1.68, 14.02], [6.14, 6.92, 13.93], [7.63, 4.29, 14.01], [4.39, 14.59, 13.95], [2.95, 13.72, 15.15], [4.48, 11.16, 15.14], [0.01, 13.7, 15.18], [1.54, 11.15, 15.14], [3.1, 8.61, 15.13], [4.64, 6.05, 15.15], [5.87, 13.72, 15.14], [0.16, 8.59, 15.15], [1.7, 6.03, 15.13], [3.26, 3.46, 15.19], [6.04, 8.6, 15.14], [7.58, 6.03, 15.19], [6.17, 3.44, 15.17], [1.5, 12.87, 16.41], [3.02, 10.3, 16.4], [5.84, 15.44, 16.41], [0.08, 10.3, 16.4], [1.64, 7.74, 16.39], [3.2, 5.17, 16.4], [4.43, 12.87, 16.41], [5.97, 10.31, 16.4], [7.54, 7.75, 16.4], [1.8, 2.59, 16.42], [4.58, 7.74, 16.39], [6.14, 5.17, 16.41], [4.74, 2.58, 16.42], [1.47, 14.6, 17.67], [2.98, 12.01, 17.66], [7.64, 4.31, 17.68], [0.05, 12.01, 17.66], [1.57, 9.43, 17.65], [3.12, 6.87, 17.64], [4.4, 14.59, 17.67], [5.91, 12.01, 17.66], [7.45, 9.44, 17.64], [1.75, 4.31, 17.66], [4.51, 9.44, 17.65], [6.08, 6.88, 17.65], [4.7, 4.32, 17.66], [4.58, 14.12, 1.46], [0.94, 1.25, 1.48], [0.04, 3.83, 1.51], [6.43, 8.97, 1.47], [5.51, 11.56, 1.45], [1.85, 14.12, 1.47], [2.76, 3.83, 1.5], [1.88, 6.4, 1.49], [0.96, 8.98, 1.46], [0.04, 11.55, 1.45], [5.49, 3.82, 1.49], [4.6, 6.4, 1.5], [3.7, 8.98, 1.46], [2.77, 11.56, 1.45], [3.67, 12.85, 3.67], [5.48, 15.42, 3.69], [6.4, 5.12, 3.7], [5.48, 7.7, 3.68], [4.58, 10.28, 3.66], [0.94, 12.84, 3.68], [1.86, 2.55, 3.7], [0.94, 5.12, 3.69], [0.03, 7.7, 3.67], [-0.88, 10.27, 3.66], [4.58, 2.55, 3.7], [3.67, 5.12, 3.7], [2.76, 7.7, 3.68], [1.85, 10.28, 3.66], [2.76, 11.57, 5.88], [4.58, 14.14, 5.91], [5.48, 3.85, 5.94], [4.55, 6.42, 5.9], [3.64, 9.01, 5.87], [0.03, 11.57, 5.9], [0.95, 1.27, 5.92], [0.01, 3.85, 5.9], [6.38, 9.01, 5.87], [5.47, 11.58, 5.88], [1.85, 14.14, 5.93], [2.75, 3.84, 5.93], [1.84, 6.42, 5.89], [0.93, 9.0, 5.88], [1.84, 10.28, 8.08], [3.68, 12.87, 8.12], [4.58, 2.57, 8.18], [3.63, 5.14, 8.15], [2.68, 7.72, 8.1], [-0.87, 10.29, 8.1], [5.5, 15.42, 8.11], [6.35, 5.11, 8.11], [5.35, 7.76, 8.01], [4.54, 10.31, 8.07], [0.99, 12.84, 8.1], [1.84, 2.57, 8.15], [0.92, 5.17, 8.05], [-0.03, 7.73, 8.08], [0.87, 8.98, 10.37], [2.82, 11.6, 10.33], [2.03, 14.17, 10.41], [2.66, 3.78, 10.42], [1.66, 6.38, 10.34], [5.46, 11.62, 10.37], [4.69, 14.2, 10.36], [5.57, 3.94, 10.42], [4.28, 6.4, 10.39], [3.5, 8.97, 10.35], [0.16, 11.5, 10.35], [1.24, 1.0, 10.3], [6.79, 6.86, 10.05], [6.18, 9.17, 10.37], [7.81, 5.44, 11.28]]}, "run_times": ["search for forms and paths on the learned potential PET-MAD, 28 runs (127 to 176 atoms): 2 to 588 s each on 8 vCPUs (AMD EPYC, Intel Xeon).", "search for forms and paths on the learned potential PET-MAD, 2 runs (174 to 176 atoms): 2,621 to 8,989 s each on 16 vCPUs (AMD EPYC, Intel Xeon).", "force constants on the learned potential PET-MAD, from which DFT's optimiser starts, 28 runs (174 to 176 atoms): 39 to 247 s each on 8 vCPUs (AMD EPYC, Intel Xeon).", "r²SCAN relaxations of forms, paths and saddles in the DFT code, 31 runs (174 to 176 atoms): 19 to 253 s each on one H100.", "r²SCAN single point, with a search for lower electronic states, in the DFT code, 26 runs (127 to 176 atoms): 33 to 66 s each on one H100.", "PBEsol stresses of the perfect crystal, for its lattice, in the DFT code (1 atoms): 5 s on 16 vCPUs (AMD EPYC).", "PBEsol single point, with a search for lower electronic states, in the DFT code, 13 runs (127 to 176 atoms): 27 to 38 s each on one H100.", "RPBE stresses of the perfect crystal, for its lattice, in the DFT code (1 atoms): 4 s on 16 vCPUs (AMD EPYC).", "RPBE single point, with a search for lower electronic states, in the DFT code, 13 runs (127 to 176 atoms): 19 to 40 s each on one H100.", "r²SCAN relaxations of forms, paths and saddles in the DFT code (176 atoms): 2,120 s on 16 vCPUs (Intel Xeon 6975P-C).", "r²SCAN single point, with a search for lower electronic states, in the DFT code (175 atoms): 56 s on one H200.", "PBEsol single point, with a search for lower electronic states, in the DFT code (175 atoms): 27 s on one H200.", "RPBE single point, with a search for lower electronic states, in the DFT code (175 atoms): 27 s on one H200.", "r²SCAN relaxations of forms, paths and saddles in the DFT code, 7 runs (127 to 129 atoms): 613 to 1,036 s each on 8 vCPUs (AMD EPYC 9755).", "r²SCAN single point, with a search for lower electronic states, in the DFT code (128 atoms): 387 s on 16 vCPUs (AMD EPYC).", "PBEsol single point, with a search for lower electronic states, in the DFT code (128 atoms): 217 s on 16 vCPUs (AMD EPYC).", "RPBE single point, with a search for lower electronic states, in the DFT code (128 atoms): 160 s on 16 vCPUs (AMD EPYC)."]}